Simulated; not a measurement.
{"series": "Adsorption of NHx on bare bixbyite Y₂O₃(111)", "what_changes": "the number of H", "about": "These values are gathered from the members' own records, and the series may have further members that aren't given here. A pair of members is compared in the methods that have both. The methods disagree on it if two put it in opposite orders, each by more than any stated margin, and it's otherwise too close to tell if one is within that margin. Signs are counted likewise. A percentage is null where the mean size is within the margin. Agreement between methods doesn't show that they're right.", "quantities": [{"quantity": "adsorption energy, in eV", "methods_and_checks": ["Plane-wave PAW DFT, with one adsorbate in a periodic slab's cell. A learned potential proposed the poses, r²SCAN+rVV10 relaxed the best, and the other functionals took its lowest structure, which they relaxed again on metals and left as it was elsewhere, so another form may be lower in them. Each value is for the lowest structure found in which the adsorbate stays whole, counted from the clean slab and the free adsorbate, and is negative for binding. A member that reacted in every start, or in effect in its lowest structure, is missing. Reactions weren't searched for and no barrier was calculated, so a member with no remark on a lower product may be only metastable too. Members can also differ in their cell, as each one's coverage shows, and unlike surfaces in their slab's thickness and in how fully they're ended."], "members": [{"member": "N", "note": "0.5 per nm²; N bonded to the surface's Y at 2.35 Å; its class is unchecked against measurements", "r²SCAN+rVV10": -1.94, "rev-vdW-DF2": -2.21, "RPBE-D3": -1.99, "HSE06-D3": -2.0, "ωB97M-V": -1.83}, {"member": "NH2", "note": "0.5 per nm²; N bonded to the surface's Y at 2.47 Å; its class is unchecked against measurements", "r²SCAN+rVV10": -1.08, "rev-vdW-DF2": -1.19, "RPBE-D3": -1.06, "HSE06-D3": -0.97, "ωB97M-V": -1.01}, {"member": "NH3", "note": "0.5 per nm²; N bonded to the surface's Y at 2.56 Å, hydrogen-bonded", "r²SCAN+rVV10": -0.99, "rev-vdW-DF2": -0.91, "RPBE-D3": -0.84, "HSE06-D3": -0.99, "ωB97M-V": -1.0}], "agreement": {"margin": 0.05, "all methods": {"on_each_member's_sign": {"agree": 3, "disagree": 0}, "on_each_pair's_order": {"agree": 2, "disagree": 0, "too_close_to_tell": 1}}, "rev-vdW-DF2 against r²SCAN+rVV10": {"on_each_member's_sign": {"agree": 3, "disagree": 0}, "on_each_pair's_order": {"agree": 3, "disagree": 0}, "mean_difference": -0.1, "mean_absolute_difference_as_percent_of_the_mean_size": 11.5, "mean_absolute_difference_in_changes_between_members_as_percent_of_their_mean_size": 36.8}, "RPBE-D3 against r²SCAN+rVV10": {"on_each_member's_sign": {"agree": 3, "disagree": 0}, "on_each_pair's_order": {"agree": 3, "disagree": 0}, "mean_difference": 0.04, "mean_absolute_difference_as_percent_of_the_mean_size": 5.5, "mean_absolute_difference_in_changes_between_members_as_percent_of_their_mean_size": 21.1}, "HSE06-D3 against r²SCAN+rVV10": {"on_each_member's_sign": {"agree": 3, "disagree": 0}, "on_each_pair's_order": {"agree": 2, "disagree": 0, "too_close_to_tell": 1}, "mean_difference": 0.0167, "mean_absolute_difference_as_percent_of_the_mean_size": 4.2, "mean_absolute_difference_in_changes_between_members_as_percent_of_their_mean_size": 17.9}, "ωB97M-V against r²SCAN+rVV10": {"on_each_member's_sign": {"agree": 3, "disagree": 0}, "on_each_pair's_order": {"agree": 2, "disagree": 0, "too_close_to_tell": 1}, "mean_difference": 0.0567, "mean_absolute_difference_as_percent_of_the_mean_size": 4.7, "mean_absolute_difference_in_changes_between_members_as_percent_of_their_mean_size": 12.6}}}]}